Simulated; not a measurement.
{"material": "amorphous Si₇₃Al₂₁La₆ oxynitride with 35% N", "family": "silicate, aluminate and oxynitride glasses", "design": {"Al": 21, "Mg": 0, "Sr": 0, "La": 6, "Y": 0, "Sc": 0, "Ta": 0, "Ti": 0, "nitrogen": 35}, "nominal_atomic_percent": {"Si": 28.21, "Al": 8.12, "La": 2.32, "O": 39.88, "N": 21.47}, "method": "One small cell of this glass, which a learned potential quenched from the melt. r²SCAN in the DFT code relaxed the atoms without spin, in a cell whose volume the potential had set, and HSE06 was run on the result. A gap lies between a cell's highest filled and lowest empty levels at Γ, so tail and defect states count. The formation energy is from the elements' crystals and O₂ and N₂ molecules, with no correction. The quench is many orders of magnitude faster than any real melt's, and the glass has no hydrogen or pores, so a deposited film may be denser or lighter. This composition may crystallise, unmix or lose nitrogen when it is really melted.", "check_against_measurements": "None of these values has been checked against measurements.", "atoms_in_the_cell": {"Al": 7, "La": 2, "N": 17, "O": 32, "Si": 22}, "shows_crystalline_order": false, "formation_energy_ev_per_atom": -2.269, "r2scan_gap_ev": 3.464, "hse06_gap_ev": 4.75, "relaxation": {"converged": true, "steps": 7, "energy_change_ev": -0.112, "largest_force_left_ev_per_angstrom": 0.038}, "structure_from_the_learned_potential": {"cubic_cell_side_angstrom": 10.025, "positions_angstrom": {"Al": [[8.846, 6.224, 5.213], [4.298, 5.339, 3.281], [6.99, 5.691, 6.9], [2.187, 2.902, 3.731], [2.577, 7.331, 1.357], [5.276, 2.331, 0.114], [8.489, 0.597, 5.519]], "La": [[9.431, 8.878, 9.941], [8.313, 3.024, 2.642]], "N": [[0.599, 6.775, 4.813], [8.729, 5.62, 3.414], [7.497, 9.471, 4.242], [6.548, 2.799, 4.115], [6.764, 8.585, 9.147], [3.395, 0.175, 7.155], [3.104, 2.269, 8.253], [2.45, 8.254, 5.583], [1.455, 1.567, 2.514], [5.338, 4.157, 9.898], [2.723, 4.962, 9.245], [3.807, 1.271, 0.696], [8.613, 0.658, 8.673], [7.77, 2.16, 6.492], [8.183, 3.678, 8.993], [8.747, 5.213, 6.65], [8.878, 0.203, 1.917]], "O": [[4.428, 0.995, 3.236], [9.439, 1.473, 4.216], [2.498, 2.337, 5.375], [6.026, 9.632, 1.824], [1.527, 2.909, 0.302], [4.677, 6.83, 9.856], [9.795, 9.364, 5.962], [3.581, 5.766, 1.668], [3.971, 3.521, 3.226], [3.277, 5.813, 4.64], [1.88, 7.5, 9.7], [4.981, 2.084, 6.156], [7.574, 5.222, 1.088], [0.81, 9.218, 3.572], [6.302, 1.511, 8.818], [6.016, 4.425, 6.274], [0.698, 3.619, 7.922], [5.961, 5.912, 3.088], [5.033, 8.744, 5.207], [7.753, 7.752, 2.02], [7.054, 9.627, 6.701], [1.974, 6.191, 7.122], [1.095, 4.322, 3.474], [1.711, 0.345, 9.786], [4.597, 7.741, 7.425], [7.238, 7.119, 5.697], [6.099, 2.415, 1.701], [3.424, 8.751, 1.957], [6.834, 5.973, 8.595], [4.19, 9.298, 9.404], [0.058, 5.868, 8.936], [1.079, 6.721, 2.109]], "Si": [[2.025, 3.432, 8.863], [4.136, 5.329, 0.105], [0.449, 5.82, 3.275], [7.421, 6.193, 2.433], [6.937, 4.761, 9.642], [5.255, 2.404, 3.139], [7.497, 9.342, 2.548], [3.444, 1.815, 6.589], [3.213, 0.523, 8.899], [6.36, 2.905, 5.8], [2.213, 6.566, 5.569], [2.067, 1.524, 0.942], [9.412, 4.615, 8.038], [0.859, 8.6, 5.06], [1.67, 6.205, 8.729], [5.179, 8.075, 8.946], [0.142, 0.57, 3.026], [3.862, 8.779, 6.36], [7.084, 9.974, 8.359], [4.423, 10.024, 1.9], [7.93, 2.158, 8.195], [6.632, 8.659, 5.413]]}}, "structure_relaxed_by_dft": {"cubic_cell_side_angstrom": 10.025, "positions_angstrom": {"Al": [[8.851, 6.222, 5.221], [4.295, 5.328, 3.28], [7.009, 5.691, 6.914], [2.182, 2.898, 3.72], [2.576, 7.348, 1.361], [5.27, 2.331, 0.126], [8.506, 0.586, 5.531]], "La": [[9.414, 8.902, 9.912], [8.339, 3.05, 2.7]], "N": [[0.601, 6.762, 4.808], [8.725, 5.635, 3.418], [7.52, 9.463, 4.248], [6.542, 2.834, 4.132], [6.705, 8.634, 9.185], [3.376, 0.178, 7.093], [3.135, 2.255, 8.238], [2.45, 8.221, 5.58], [1.44, 1.555, 2.497], [5.352, 4.168, 9.904], [2.737, 4.96, 9.226], [3.84, 1.273, 0.752], [8.6, 0.649, 8.652], [7.777, 2.148, 6.503], [8.175, 3.692, 8.971], [8.77, 5.21, 6.654], [8.867, 0.189, 1.912]], "O": [[4.44, 0.992, 3.284], [9.449, 1.462, 4.218], [2.491, 2.363, 5.367], [6.011, 9.63, 1.858], [1.598, 2.91, 0.306], [4.664, 6.839, 9.851], [9.811, 9.343, 5.977], [3.569, 5.766, 1.665], [3.971, 3.512, 3.2], [3.261, 5.763, 4.65], [1.882, 7.496, 9.697], [5.0, 2.076, 6.147], [7.581, 5.242, 1.085], [0.795, 9.212, 3.571], [6.3, 1.539, 8.81], [6.034, 4.414, 6.334], [0.718, 3.603, 7.934], [5.956, 5.903, 3.087], [5.034, 8.746, 5.177], [7.732, 7.752, 2.026], [7.02, 9.623, 6.708], [1.93, 6.179, 7.126], [1.068, 4.311, 3.436], [1.708, 0.364, 9.769], [4.588, 7.747, 7.409], [7.236, 7.114, 5.702], [6.121, 2.405, 1.71], [3.417, 8.763, 1.985], [6.876, 6.002, 8.606], [4.12, 9.302, 9.365], [0.066, 5.855, 8.951], [1.078, 6.738, 2.105]], "Si": [[2.064, 3.418, 8.854], [4.141, 5.328, 0.099], [0.455, 5.826, 3.265], [7.409, 6.198, 2.431], [6.943, 4.783, 9.642], [5.268, 2.401, 3.141], [7.488, 9.336, 2.558], [3.46, 1.822, 6.556], [3.176, 0.51, 8.822], [6.372, 2.913, 5.821], [2.199, 6.542, 5.573], [2.111, 1.512, 0.94], [9.437, 4.607, 8.04], [0.863, 8.587, 5.051], [1.671, 6.196, 8.741], [5.136, 8.094, 8.941], [0.132, 0.562, 3.02], [3.863, 8.777, 6.327], [7.057, 9.983, 8.352], [4.423, 0.007, 1.944], [7.916, 2.164, 8.2], [6.63, 8.663, 5.412]]}}, "run_times": ["a learned potential's quench at 7 K/ps in LAMMPS, 4 melts to a run, 4 runs (401 atoms): 4,833 to 5,341 s each on 4 vCPUs (AMD EPYC).", "a learned potential's quench of 6 small cells in LAMMPS (80 atoms): 293 s on 4 vCPUs (AMD EPYC).", "r²SCAN relaxation, 6 runs (80 to 83 atoms): 22 to 35 s each on 16 vCPUs (AMD EPYC).", "r²SCAN single point, 6 runs (80 to 83 atoms): 5 to 10 s each on 16 vCPUs (AMD EPYC).", "HSE06 single point, 6 runs (80 to 83 atoms): 10 to 26 s each on 16 vCPUs (AMD EPYC, Intel Xeon)."]}